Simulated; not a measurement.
{"series": "Thermal ALD on θ-CuAl₂(101) from [CuCl]3", "what_changes": "the co-reactant", "about": "These values are gathered from the members' own records, and the series may have further members that aren't given here. A pair of members is compared in the methods that have both. The methods disagree on it if two put it in opposite orders, each by more than any stated margin, and it's otherwise too close to tell if one is within that margin. Signs are counted likewise. A percentage is null where the mean size is within the margin. Agreement between methods doesn't show that they're right.", "quantities": [{"quantity": "the lowest temperature at which the film grows, limited or not, in K", "methods_and_checks": ["Our own mean-field simulations of thermal ALD on one face of the film, every 25 °C from 50 to 650 °C, with rate constants from plane-wave DFT: rev-vdW-DF2's structures and vibrations, and each functional's single points. Doses are 10 Pa of the precursor for 2 s and 100 Pa of each co-reactant for 10 s. optB88-vdW is close kin to rev-vdW-DF2, and RPBE has no dispersion, which can give a molecule a false barrier to landing. The model has only the film's own surface and buries free carbon only where a quantity says so, so it can miss the decomposition that ends a real window. It assumes that by-products never return, so that an uphill cycle can run, that a dose of Si or B limits itself, and that just one layer of a compound film can react in a cycle, and mixes freely. It also assumes that H and a co-reactant's own species don't crowd the precursor's, though in DFT's layers they do. Many windows rest on that, so a note gives rev-vdW-DF2's value with shared crowding where it differs. Each cycle has its own list of steps, whose choice can change a carbon-bearing precursor's growth hundreds of times, and decide whether there is any. A full layer can jam, since a step's products need their whole size in it, which can give a false lack of growth. Growth can be very sensitive to those sizes: making one residue 7% smaller cut one cycle's a hundredfold, and giving fragments that differ only in H their own sizes, in place of one, moved some onsets by over 200 K, in several functionals alike. Growth counts as the film's where it's near its composition, the precursor doesn't go on depositing with its residues, and no one foreign solid stays favoured, with over one atom a nm² of its foreign elements on the face, through all the doses (in unlimited growth, the precursor's) of the last cycle, or of most of the last ones where they swing. One usually is after some dose, so a real film may be impure. Growth doesn't count as self-limited where a longer dose of the precursor, or of a co-reactant with Al or Zn, was found to raise the deposit steeply, to several layers. All four functionals put every checked deposition from a halide, a carbonyl or RuO4 too far uphill, by about half of its enthalpy's mean size, so a lack of growth, or etching, may be false even where they agree. This model missed our pass mark against published processes (70% of each outcome right, and temperatures within 50 K, better than guessing their median and 75% in order). So did an earlier version, whose cases guided its changes. It ran at its own doses, on flat faces, and is fitted to no case, but wasn't built blind to any. Growth counted, self-limited or not, at any temperature that the paper tried, unless one foreign solid stayed favoured. The figures are rev-vdW-DF2's. Its new cases are too few for a pass. Of 6 processes that grew the metal, it grew it in 3, but all of those are just old cases with one more dose. In 6 that grew an oxide or a nitride, it grew no metal, but nothing else either. For 7 precursors, its temperatures of decomposition were a mean 219 K from the published ones (42% of the absolute temperature; +162 K with its sign), or 120 K (23%; +40 K) if their carbon can become graphite, against 85 K for guessing their median. Many of the published ones are only upper bounds, and one is disputed. On the old cases, which are no test of the changes, it grew the metal in 19 of the 24 that did (RPBE in 4, and rev-vdW-DF2 in 2 if every adsorbate crowds every other), and wrongly in 3 of the 11 that didn't. It was off by 78 K (16%; +58 K) in 18 lowest reported temperatures of growth, against 47 K for guessing, and by 267 K (50%; +255 K) in 8 of decomposition, or 126 K (24%; +37 K) with graphite, against 86 K. Temperatures outside 50 to 650 °C count as those ends, and without graphite 9 of the 15 precursors didn't decompose below 650 °C. Most of the processes that grew the metal burn the ligands of Ru, Rh or Ir, and none confirms the model's growth from a chloride, or of a silicide or an aluminide. The model also missed our pass mark on published processes for Co, Cu, Ni, Pt, W and four nitrides, with no silicide or aluminide among them. They were listed beforehand, but the model was then changed after runs on closely related cycles, and a few weren't calculated. In rev-vdW-DF2 it grew the metal in 13 of 15 that did (7 if every adsorbate crowds every other, and 4 in RPBE), though two of those were only a Cu precursor's own decomposition. The count stayed at 13 until more of nitrogen's steps were added, which made it 14, but that came after these results had been seen, so the gain is no test. It grew the metal in just 2 of 12 more that had been set aside as poorer tests. It grew a conducting nitride in 2 of 10 that did, and only from 450 °C. Of 28 that gave an oxide, another nitride or nothing, it wrongly grew the conductor in 11 (4 with that crowding), and nothing in 14. With O₂ or O₃ as the only co-reactant, all 12 processes of Co, Cu, Ni and W really gave oxides, but it gave the metal in 7. It was off by a mean 122 K (23% of the absolute temperature; +89 K with its sign) in 11 lowest reported temperatures of growth, most of all on the nitrides, against 79 K for guessing their median. In 11 temperatures of decomposition, many only bounds and none on Cu or Ni, it was off by 264 K (51%; +264 K), or 135 K (26%; +84 K) with graphite, against 66 K. Those figures count as 650 °C the 2 that didn't grow below that, and the 7 that didn't decompose (1 with graphite)."], "members": [{"member": "Al(C2H5)3", "note": "None up to 923 K in r²SCAN+rVV10, optB88-vdW and RPBE. With shared crowding, none. The cycles already deposit from 598 K in r²SCAN+rVV10 (solid C), and only the favouring of that solid keeps this from counting. How much of it would form wasn't calculated. For this halide the functionals may err downhill. rev-vdW-DF2's enthalpy of 1/4 [CuCl]4(g) → Cu(s) + 1/2 Cl2(g) at 25 °C is 0.72 eV, 28% under ωB97M-V's 1.00 (which uses the metal's measured sublimation), and optB88-vdW's is near it. So their growth, above all by the precursor alone, may be false or begin too cold. Any metal from the precursor by itself grows at this compound face's rates, though it would soon cover the face, so such growth may be false. In rev-vdW-DF2 CuCl's dose is over 10,000 times its vapour pressure at 50 °C, so it would probably just condense there. The model doesn't let it, so any growth there may be false. At 250 °C in rev-vdW-DF2 the cycles don't settle, but swing, and their mean is given. Such swings need the model's uniform layer, and may not be real. In rev-vdW-DF2 at 200 to 400 °C a dose converts or removes nearly all of the main solid in the one layer within reach, so with a deeper reach it might go on. Near or below the simulated amounts of Cu*, C* and Cl*, DFT's layers rebuild the face or react, so their saturation is unsure, and a real face may go on reacting.", "rev-vdW-DF2": 548.0}, {"member": "Al(CH3)2Cl and then H2", "note": "None up to 923 K in rev-vdW-DF2, optB88-vdW and RPBE. For this halide the functionals may err downhill. rev-vdW-DF2's enthalpy of 1/4 [CuCl]4(g) → Cu(s) + 1/2 Cl2(g) at 25 °C is 0.72 eV, 28% under ωB97M-V's 1.00 (which uses the metal's measured sublimation), and optB88-vdW's is near it. So their growth, above all by the precursor alone, may be false or begin too cold. Any metal from the precursor by itself grows at this compound face's rates, though it would soon cover the face, so such growth may be false. In rev-vdW-DF2 CuCl's dose is over 10,000 times its vapour pressure at 50 °C, so it would probably just condense there. The model doesn't let it, so any growth there may be false. Growth counts as self-limited at 400 to 650 °C in RPBE, though it's unlimited at a lower temperature. Only thresholds tell the two apart, so it may still rise in step with the dose. At 250 °C in r²SCAN+rVV10 the cycles don't settle, but swing, and their mean is given. Such swings need the model's uniform layer, and may not be real. In rev-vdW-DF2 at 225 to 400 °C a dose converts or removes nearly all of the main solid in the one layer within reach, so with a deeper reach it might go on. Near or below the simulated amounts of Cu* and Cl*, DFT's layers rebuild the face or react, so their saturation is unsure, and a real face may go on reacting.", "r²SCAN+rVV10": 548.0}, {"member": "Al(CH3)3", "note": "With shared crowding, none. For this halide the functionals may err downhill. rev-vdW-DF2's enthalpy of 1/4 [CuCl]4(g) → Cu(s) + 1/2 Cl2(g) at 25 °C is 0.72 eV, 28% under ωB97M-V's 1.00 (which uses the metal's measured sublimation), and optB88-vdW's is near it. So their growth, above all by the precursor alone, may be false or begin too cold. Any metal from the precursor by itself grows at this compound face's rates, though it would soon cover the face, so such growth may be false. In rev-vdW-DF2 CuCl's dose is over 10,000 times its vapour pressure at 50 °C, so it would probably just condense there. The model doesn't let it, so any growth there may be false. At 225 °C in r²SCAN+rVV10 the cycles don't settle, but swing, and their mean is given. Such swings need the model's uniform layer, and may not be real. In rev-vdW-DF2 at 200 to 400 °C a dose converts or removes nearly all of the main solid in the one layer within reach, so with a deeper reach it might go on. Near or below the simulated amounts of Cu*, C* and Cl*, DFT's layers rebuild the face or react, so their saturation is unsure, and a real face may go on reacting.", "rev-vdW-DF2": 573.0, "r²SCAN+rVV10": 523.0, "optB88-vdW": 623.0, "RPBE": 698.0}, {"member": "Al(CH3)3 and then H2", "note": "None up to 923 K in optB88-vdW. With shared crowding, none. The cycles already deposit from 698 K in RPBE (solid C), and only the favouring of that solid keeps this from counting. How much of it would form wasn't calculated. For this halide the functionals may err downhill. rev-vdW-DF2's enthalpy of 1/4 [CuCl]4(g) → Cu(s) + 1/2 Cl2(g) at 25 °C is 0.72 eV, 28% under ωB97M-V's 1.00 (which uses the metal's measured sublimation), and optB88-vdW's is near it. So their growth, above all by the precursor alone, may be false or begin too cold. Any metal from the precursor by itself grows at this compound face's rates, though it would soon cover the face, so such growth may be false. In rev-vdW-DF2 CuCl's dose is over 10,000 times its vapour pressure at 50 °C, so it would probably just condense there. The model doesn't let it, so any growth there may be false. At 225 °C in r²SCAN+rVV10 the cycles don't settle, but swing, and their mean is given. Such swings need the model's uniform layer, and may not be real. In rev-vdW-DF2 at 200 to 400 °C a dose converts or removes nearly all of the main solid in the one layer within reach, so with a deeper reach it might go on. Near or below the simulated amounts of Cu* and Cl*, DFT's layers rebuild the face or react, so their saturation is unsure, and a real face may go on reacting.", "rev-vdW-DF2": 673.0, "r²SCAN+rVV10": 523.0, "RPBE": 723.0}, {"member": "Al(CH3CH(CH2)CH3)3", "note": "None up to 923 K in rev-vdW-DF2, optB88-vdW and RPBE. With shared crowding, 423 K. For this halide the functionals may err downhill. rev-vdW-DF2's enthalpy of 1/4 [CuCl]4(g) → Cu(s) + 1/2 Cl2(g) at 25 °C is 0.72 eV, 28% under ωB97M-V's 1.00 (which uses the metal's measured sublimation), and optB88-vdW's is near it. So their growth, above all by the precursor alone, may be false or begin too cold. Any metal from the precursor by itself grows at this compound face's rates, though it would soon cover the face, so such growth may be false. In rev-vdW-DF2 CuCl's dose is over 10,000 times its vapour pressure at 50 °C, so it would probably just condense there. The model doesn't let it, so any growth there may be false. At 150 °C in r²SCAN+rVV10 the cycles don't settle, but swing, and their mean is given. Such swings need the model's uniform layer, and may not be real. In rev-vdW-DF2 at 100 to 400 °C a dose converts or removes nearly all of the main solid in the one layer within reach, so with a deeper reach it might go on. Near or below the simulated amounts of Cu*, CH3CH(CH2)CH3* and Cl*, DFT's layers rebuild the face or react, so their saturation is unsure, and a real face may go on reacting.", "r²SCAN+rVV10": 448.0}, {"member": "Al(N(CH3)2)3 and then H2", "note": "None up to 923 K in r²SCAN+rVV10. With shared crowding, 823 K. For this halide the functionals may err downhill. rev-vdW-DF2's enthalpy of 1/4 [CuCl]4(g) → Cu(s) + 1/2 Cl2(g) at 25 °C is 0.72 eV, 28% under ωB97M-V's 1.00 (which uses the metal's measured sublimation), and optB88-vdW's is near it. So their growth, above all by the precursor alone, may be false or begin too cold. Any metal from the precursor by itself grows at this compound face's rates, though it would soon cover the face, so such growth may be false. In rev-vdW-DF2 CuCl's dose is over 10,000 times its vapour pressure at 50 °C, so it would probably just condense there. The model doesn't let it, so any growth there may be false. In rev-vdW-DF2 at 225 to 400 °C a dose converts or removes nearly all of the main solid in the one layer within reach, so with a deeper reach it might go on. Near or below the simulated amounts of Cu* and Cl*, DFT's layers rebuild the face or react, so their saturation is unsure, and a real face may go on reacting.", "rev-vdW-DF2": 598.0, "optB88-vdW": 598.0, "RPBE": 748.0}, {"member": "AlCl3 and then H2", "note": "None up to 923 K in rev-vdW-DF2, r²SCAN+rVV10, optB88-vdW and RPBE. For this halide the functionals may err downhill. rev-vdW-DF2's enthalpy of 1/4 [CuCl]4(g) → Cu(s) + 1/2 Cl2(g) at 25 °C is 0.72 eV, 28% under ωB97M-V's 1.00 (which uses the metal's measured sublimation), and optB88-vdW's is near it. So their growth, above all by the precursor alone, may be false or begin too cold. Any metal from the precursor by itself grows at this compound face's rates, though it would soon cover the face, so such growth may be false. In rev-vdW-DF2 CuCl's dose is over 10,000 times its vapour pressure at 50 °C, so it would probably just condense there. The model doesn't let it, so any growth there may be false. Near or below the simulated amounts of Cu* and Cl*, DFT's layers rebuild the face or react, so their saturation is unsure, and a real face may go on reacting."}, {"member": "AlH(CH3)2", "note": "None up to 923 K in r²SCAN+rVV10. The cycles already deposit from 323 K in r²SCAN+rVV10 (solid AlCl3), and only the favouring of that solid keeps this from counting. How much of it would form wasn't calculated. For this halide the functionals may err downhill. rev-vdW-DF2's enthalpy of 1/4 [CuCl]4(g) → Cu(s) + 1/2 Cl2(g) at 25 °C is 0.72 eV, 28% under ωB97M-V's 1.00 (which uses the metal's measured sublimation), and optB88-vdW's is near it. So their growth, above all by the precursor alone, may be false or begin too cold. Any metal from the precursor by itself grows at this compound face's rates, though it would soon cover the face, so such growth may be false. AlCl3 leaves as fast as its vapour pressure in the model allows at 50 °C in rev-vdW-DF2; 50 to 100 °C in r²SCAN+rVV10; 50 °C in optB88-vdW. That rate is an upper bound, and the pressure can be several powers of ten off, so any etching, onset or end of growth there is unsure. In rev-vdW-DF2 CuCl's dose is over 10,000 times its vapour pressure at 50 °C, so it would probably just condense there. The model doesn't let it, so any growth there may be false. In rev-vdW-DF2 at 50 to 400 °C a dose converts or removes nearly all of the main solid in the one layer within reach, so with a deeper reach it might go on. Near or below the simulated amounts of Cu* and Cl*, DFT's layers rebuild the face or react, so their saturation is unsure, and a real face may go on reacting.", "rev-vdW-DF2": 348.0, "optB88-vdW": 373.0, "RPBE": 423.0}, {"member": "AlH3(N(CH3)3)", "note": "None up to 923 K in rev-vdW-DF2 and r²SCAN+rVV10. For this halide the functionals may err downhill. rev-vdW-DF2's enthalpy of 1/4 [CuCl]4(g) → Cu(s) + 1/2 Cl2(g) at 25 °C is 0.72 eV, 28% under ωB97M-V's 1.00 (which uses the metal's measured sublimation), and optB88-vdW's is near it. So their growth, above all by the precursor alone, may be false or begin too cold. Any metal from the precursor by itself grows at this compound face's rates, though it would soon cover the face, so such growth may be false. No calculated solid limits how fast AlHCl2 can leave, so that volatility is assumed. AlCl3 leaves as fast as its vapour pressure in the model allows at 50 °C in rev-vdW-DF2; 50 to 100 °C in r²SCAN+rVV10; 50 to 100 °C in optB88-vdW. That rate is an upper bound, and the pressure can be several powers of ten off, so any etching, onset or end of growth there is unsure. In rev-vdW-DF2 CuCl's dose is over 10,000 times its vapour pressure at 50 °C, so it would probably just condense there. The model doesn't let it, so any growth there may be false. In rev-vdW-DF2 at 50 to 400 °C a dose converts or removes nearly all of the main solid in the one layer within reach, so with a deeper reach it might go on. Near or below the simulated amounts of Cu* and Cl*, DFT's layers rebuild the face or react, so their saturation is unsure, and a real face may go on reacting.", "optB88-vdW": 348.0, "RPBE": 373.0}, {"member": "AlI3 and then H2", "note": "None up to 923 K in rev-vdW-DF2, r²SCAN+rVV10, optB88-vdW and RPBE. For this halide the functionals may err downhill. rev-vdW-DF2's enthalpy of 1/4 [CuCl]4(g) → Cu(s) + 1/2 Cl2(g) at 25 °C is 0.72 eV, 28% under ωB97M-V's 1.00 (which uses the metal's measured sublimation), and optB88-vdW's is near it. So their growth, above all by the precursor alone, may be false or begin too cold. Any metal from the precursor by itself grows at this compound face's rates, though it would soon cover the face, so such growth may be false. In rev-vdW-DF2 CuCl's dose is over 10,000 times its vapour pressure at 50 °C, so it would probably just condense there. The model doesn't let it, so any growth there may be false. At 375 to 400 °C in RPBE the cycles don't settle, but swing, and their mean is given. Such swings need the model's uniform layer, and may not be real. Up to 400 °C the film is etched as CuI in only some functionals (400 °C in RPBE), so that may be their error. At 400 °C that gas's vapour pressure is about 1e-4 Pa in rev-vdW-DF2, 1e-7 Pa in r²SCAN+rVV10, 1e-4 Pa in optB88-vdW and 1e2 Pa in RPBE. Near or below the simulated amounts of Cu*, Cl* and I*, DFT's layers rebuild the face or react, so their saturation is unsure, and a real face may go on reacting."}], "agreement": {"margin": 25.0, "all methods but RPBE": {"on_each_member's_sign": {"agree": 4, "disagree": 0}, "on_each_pair's_order": {"agree": 2, "disagree": 0, "too_close_to_tell": 2}}, "all methods": {"on_each_member's_sign": {"agree": 5, "disagree": 0}, "on_each_pair's_order": {"agree": 5, "disagree": 0, "too_close_to_tell": 4}}, "r²SCAN+rVV10 against rev-vdW-DF2": {"on_each_member's_sign": {"agree": 2, "disagree": 0}, "on_each_pair's_order": {"agree": 0, "disagree": 0, "too_close_to_tell": 1}, "mean_difference": -100.0, "mean_absolute_difference_as_percent_of_the_mean_size": 16.1, "mean_absolute_difference_in_changes_between_members_as_percent_of_their_mean_size": 100.0}, "optB88-vdW against rev-vdW-DF2": {"on_each_member's_sign": {"agree": 3, "disagree": 0}, "on_each_pair's_order": {"agree": 2, "disagree": 0, "too_close_to_tell": 1}, "mean_difference": 25.0, "mean_absolute_difference_as_percent_of_the_mean_size": 4.9, "mean_absolute_difference_in_changes_between_members_as_percent_of_their_mean_size": 20.0}, "RPBE against rev-vdW-DF2": {"on_each_member's_sign": {"agree": 4, "disagree": 0}, "on_each_pair's_order": {"agree": 3, "disagree": 0, "too_close_to_tell": 3}, "mean_difference": 100.0, "mean_absolute_difference_as_percent_of_the_mean_size": 18.2, "mean_absolute_difference_in_changes_between_members_as_percent_of_their_mean_size": 35.0}}}, {"quantity": "the width of the film's window of self-limited growth up to 400 °C, in K (25 for each temperature in it)", "methods_and_checks": ["Our own mean-field simulations of thermal ALD on one face of the film, every 25 °C from 50 to 650 °C, with rate constants from plane-wave DFT: rev-vdW-DF2's structures and vibrations, and each functional's single points. Doses are 10 Pa of the precursor for 2 s and 100 Pa of each co-reactant for 10 s. optB88-vdW is close kin to rev-vdW-DF2, and RPBE has no dispersion, which can give a molecule a false barrier to landing. The model has only the film's own surface and buries free carbon only where a quantity says so, so it can miss the decomposition that ends a real window. It assumes that by-products never return, so that an uphill cycle can run, that a dose of Si or B limits itself, and that just one layer of a compound film can react in a cycle, and mixes freely. It also assumes that H and a co-reactant's own species don't crowd the precursor's, though in DFT's layers they do. Many windows rest on that, so a note gives rev-vdW-DF2's value with shared crowding where it differs. Each cycle has its own list of steps, whose choice can change a carbon-bearing precursor's growth hundreds of times, and decide whether there is any. A full layer can jam, since a step's products need their whole size in it, which can give a false lack of growth. Growth can be very sensitive to those sizes: making one residue 7% smaller cut one cycle's a hundredfold, and giving fragments that differ only in H their own sizes, in place of one, moved some onsets by over 200 K, in several functionals alike. Growth counts as the film's where it's near its composition, the precursor doesn't go on depositing with its residues, and no one foreign solid stays favoured, with over one atom a nm² of its foreign elements on the face, through all the doses (in unlimited growth, the precursor's) of the last cycle, or of most of the last ones where they swing. One usually is after some dose, so a real film may be impure. Growth doesn't count as self-limited where a longer dose of the precursor, or of a co-reactant with Al or Zn, was found to raise the deposit steeply, to several layers. All four functionals put every checked deposition from a halide, a carbonyl or RuO4 too far uphill, by about half of its enthalpy's mean size, so a lack of growth, or etching, may be false even where they agree. This model missed our pass mark against published processes (70% of each outcome right, and temperatures within 50 K, better than guessing their median and 75% in order). So did an earlier version, whose cases guided its changes. It ran at its own doses, on flat faces, and is fitted to no case, but wasn't built blind to any. Growth counted, self-limited or not, at any temperature that the paper tried, unless one foreign solid stayed favoured. The figures are rev-vdW-DF2's. Its new cases are too few for a pass. Of 6 processes that grew the metal, it grew it in 3, but all of those are just old cases with one more dose. In 6 that grew an oxide or a nitride, it grew no metal, but nothing else either. For 7 precursors, its temperatures of decomposition were a mean 219 K from the published ones (42% of the absolute temperature; +162 K with its sign), or 120 K (23%; +40 K) if their carbon can become graphite, against 85 K for guessing their median. Many of the published ones are only upper bounds, and one is disputed. On the old cases, which are no test of the changes, it grew the metal in 19 of the 24 that did (RPBE in 4, and rev-vdW-DF2 in 2 if every adsorbate crowds every other), and wrongly in 3 of the 11 that didn't. It was off by 78 K (16%; +58 K) in 18 lowest reported temperatures of growth, against 47 K for guessing, and by 267 K (50%; +255 K) in 8 of decomposition, or 126 K (24%; +37 K) with graphite, against 86 K. Temperatures outside 50 to 650 °C count as those ends, and without graphite 9 of the 15 precursors didn't decompose below 650 °C. Most of the processes that grew the metal burn the ligands of Ru, Rh or Ir, and none confirms the model's growth from a chloride, or of a silicide or an aluminide. The model also missed our pass mark on published processes for Co, Cu, Ni, Pt, W and four nitrides, with no silicide or aluminide among them. They were listed beforehand, but the model was then changed after runs on closely related cycles, and a few weren't calculated. In rev-vdW-DF2 it grew the metal in 13 of 15 that did (7 if every adsorbate crowds every other, and 4 in RPBE), though two of those were only a Cu precursor's own decomposition. The count stayed at 13 until more of nitrogen's steps were added, which made it 14, but that came after these results had been seen, so the gain is no test. It grew the metal in just 2 of 12 more that had been set aside as poorer tests. It grew a conducting nitride in 2 of 10 that did, and only from 450 °C. Of 28 that gave an oxide, another nitride or nothing, it wrongly grew the conductor in 11 (4 with that crowding), and nothing in 14. With O₂ or O₃ as the only co-reactant, all 12 processes of Co, Cu, Ni and W really gave oxides, but it gave the metal in 7. It was off by a mean 122 K (23% of the absolute temperature; +89 K with its sign) in 11 lowest reported temperatures of growth, most of all on the nitrides, against 79 K for guessing their median. In 11 temperatures of decomposition, many only bounds and none on Cu or Ni, it was off by 264 K (51%; +264 K), or 135 K (26%; +84 K) with graphite, against 66 K. Those figures count as 650 °C the 2 that didn't grow below that, and the 7 that didn't decompose (1 with graphite)."], "members": [{"member": "Al(C2H5)3", "note": "For this halide the functionals may err downhill. rev-vdW-DF2's enthalpy of 1/4 [CuCl]4(g) → Cu(s) + 1/2 Cl2(g) at 25 °C is 0.72 eV, 28% under ωB97M-V's 1.00 (which uses the metal's measured sublimation), and optB88-vdW's is near it. So their growth, above all by the precursor alone, may be false or begin too cold. Any metal from the precursor by itself grows at this compound face's rates, though it would soon cover the face, so such growth may be false. In rev-vdW-DF2 CuCl's dose is over 10,000 times its vapour pressure at 50 °C, so it would probably just condense there. The model doesn't let it, so any growth there may be false. At 250 °C in rev-vdW-DF2 the cycles don't settle, but swing, and their mean is given. Such swings need the model's uniform layer, and may not be real. In rev-vdW-DF2 at 200 to 400 °C a dose converts or removes nearly all of the main solid in the one layer within reach, so with a deeper reach it might go on. Near or below the simulated amounts of Cu*, C* and Cl*, DFT's layers rebuild the face or react, so their saturation is unsure, and a real face may go on reacting.", "rev-vdW-DF2": 0.0, "r²SCAN+rVV10": 0.0, "optB88-vdW": 0.0, "RPBE": 0.0}, {"member": "Al(CH3)2Cl and then H2", "note": "For this halide the functionals may err downhill. rev-vdW-DF2's enthalpy of 1/4 [CuCl]4(g) → Cu(s) + 1/2 Cl2(g) at 25 °C is 0.72 eV, 28% under ωB97M-V's 1.00 (which uses the metal's measured sublimation), and optB88-vdW's is near it. So their growth, above all by the precursor alone, may be false or begin too cold. Any metal from the precursor by itself grows at this compound face's rates, though it would soon cover the face, so such growth may be false. In rev-vdW-DF2 CuCl's dose is over 10,000 times its vapour pressure at 50 °C, so it would probably just condense there. The model doesn't let it, so any growth there may be false. Growth counts as self-limited at 400 to 650 °C in RPBE, though it's unlimited at a lower temperature. Only thresholds tell the two apart, so it may still rise in step with the dose. At 250 °C in r²SCAN+rVV10 the cycles don't settle, but swing, and their mean is given. Such swings need the model's uniform layer, and may not be real. In rev-vdW-DF2 at 225 to 400 °C a dose converts or removes nearly all of the main solid in the one layer within reach, so with a deeper reach it might go on. Near or below the simulated amounts of Cu* and Cl*, DFT's layers rebuild the face or react, so their saturation is unsure, and a real face may go on reacting.", "rev-vdW-DF2": 0.0, "r²SCAN+rVV10": 0.0, "optB88-vdW": 0.0, "RPBE": 0.0}, {"member": "Al(CH3)3", "note": "For this halide the functionals may err downhill. rev-vdW-DF2's enthalpy of 1/4 [CuCl]4(g) → Cu(s) + 1/2 Cl2(g) at 25 °C is 0.72 eV, 28% under ωB97M-V's 1.00 (which uses the metal's measured sublimation), and optB88-vdW's is near it. So their growth, above all by the precursor alone, may be false or begin too cold. Any metal from the precursor by itself grows at this compound face's rates, though it would soon cover the face, so such growth may be false. In rev-vdW-DF2 CuCl's dose is over 10,000 times its vapour pressure at 50 °C, so it would probably just condense there. The model doesn't let it, so any growth there may be false. At 225 °C in r²SCAN+rVV10 the cycles don't settle, but swing, and their mean is given. Such swings need the model's uniform layer, and may not be real. In rev-vdW-DF2 at 200 to 400 °C a dose converts or removes nearly all of the main solid in the one layer within reach, so with a deeper reach it might go on. Near or below the simulated amounts of Cu*, C* and Cl*, DFT's layers rebuild the face or react, so their saturation is unsure, and a real face may go on reacting.", "rev-vdW-DF2": 0.0, "r²SCAN+rVV10": 0.0, "optB88-vdW": 0.0, "RPBE": 0.0}, {"member": "Al(CH3)3 and then H2", "note": "For this halide the functionals may err downhill. rev-vdW-DF2's enthalpy of 1/4 [CuCl]4(g) → Cu(s) + 1/2 Cl2(g) at 25 °C is 0.72 eV, 28% under ωB97M-V's 1.00 (which uses the metal's measured sublimation), and optB88-vdW's is near it. So their growth, above all by the precursor alone, may be false or begin too cold. Any metal from the precursor by itself grows at this compound face's rates, though it would soon cover the face, so such growth may be false. In rev-vdW-DF2 CuCl's dose is over 10,000 times its vapour pressure at 50 °C, so it would probably just condense there. The model doesn't let it, so any growth there may be false. At 225 °C in r²SCAN+rVV10 the cycles don't settle, but swing, and their mean is given. Such swings need the model's uniform layer, and may not be real. In rev-vdW-DF2 at 200 to 400 °C a dose converts or removes nearly all of the main solid in the one layer within reach, so with a deeper reach it might go on. Near or below the simulated amounts of Cu* and Cl*, DFT's layers rebuild the face or react, so their saturation is unsure, and a real face may go on reacting.", "rev-vdW-DF2": 0.0, "r²SCAN+rVV10": 0.0, "optB88-vdW": 0.0, "RPBE": 0.0}, {"member": "Al(CH3CH(CH2)CH3)3", "note": "For this halide the functionals may err downhill. rev-vdW-DF2's enthalpy of 1/4 [CuCl]4(g) → Cu(s) + 1/2 Cl2(g) at 25 °C is 0.72 eV, 28% under ωB97M-V's 1.00 (which uses the metal's measured sublimation), and optB88-vdW's is near it. So their growth, above all by the precursor alone, may be false or begin too cold. Any metal from the precursor by itself grows at this compound face's rates, though it would soon cover the face, so such growth may be false. In rev-vdW-DF2 CuCl's dose is over 10,000 times its vapour pressure at 50 °C, so it would probably just condense there. The model doesn't let it, so any growth there may be false. At 150 °C in r²SCAN+rVV10 the cycles don't settle, but swing, and their mean is given. Such swings need the model's uniform layer, and may not be real. In rev-vdW-DF2 at 100 to 400 °C a dose converts or removes nearly all of the main solid in the one layer within reach, so with a deeper reach it might go on. Near or below the simulated amounts of Cu*, CH3CH(CH2)CH3* and Cl*, DFT's layers rebuild the face or react, so their saturation is unsure, and a real face may go on reacting.", "rev-vdW-DF2": 0.0, "r²SCAN+rVV10": 0.0, "optB88-vdW": 0.0, "RPBE": 0.0}, {"member": "Al(N(CH3)2)3 and then H2", "note": "For this halide the functionals may err downhill. rev-vdW-DF2's enthalpy of 1/4 [CuCl]4(g) → Cu(s) + 1/2 Cl2(g) at 25 °C is 0.72 eV, 28% under ωB97M-V's 1.00 (which uses the metal's measured sublimation), and optB88-vdW's is near it. So their growth, above all by the precursor alone, may be false or begin too cold. Any metal from the precursor by itself grows at this compound face's rates, though it would soon cover the face, so such growth may be false. In rev-vdW-DF2 CuCl's dose is over 10,000 times its vapour pressure at 50 °C, so it would probably just condense there. The model doesn't let it, so any growth there may be false. In rev-vdW-DF2 at 225 to 400 °C a dose converts or removes nearly all of the main solid in the one layer within reach, so with a deeper reach it might go on. Near or below the simulated amounts of Cu* and Cl*, DFT's layers rebuild the face or react, so their saturation is unsure, and a real face may go on reacting.", "rev-vdW-DF2": 0.0, "r²SCAN+rVV10": 0.0, "optB88-vdW": 0.0, "RPBE": 0.0}, {"member": "AlCl3 and then H2", "note": "For this halide the functionals may err downhill. rev-vdW-DF2's enthalpy of 1/4 [CuCl]4(g) → Cu(s) + 1/2 Cl2(g) at 25 °C is 0.72 eV, 28% under ωB97M-V's 1.00 (which uses the metal's measured sublimation), and optB88-vdW's is near it. So their growth, above all by the precursor alone, may be false or begin too cold. Any metal from the precursor by itself grows at this compound face's rates, though it would soon cover the face, so such growth may be false. In rev-vdW-DF2 CuCl's dose is over 10,000 times its vapour pressure at 50 °C, so it would probably just condense there. The model doesn't let it, so any growth there may be false. Near or below the simulated amounts of Cu* and Cl*, DFT's layers rebuild the face or react, so their saturation is unsure, and a real face may go on reacting.", "rev-vdW-DF2": 0.0, "r²SCAN+rVV10": 0.0, "optB88-vdW": 0.0, "RPBE": 0.0}, {"member": "AlH(CH3)2", "note": "For this halide the functionals may err downhill. rev-vdW-DF2's enthalpy of 1/4 [CuCl]4(g) → Cu(s) + 1/2 Cl2(g) at 25 °C is 0.72 eV, 28% under ωB97M-V's 1.00 (which uses the metal's measured sublimation), and optB88-vdW's is near it. So their growth, above all by the precursor alone, may be false or begin too cold. Any metal from the precursor by itself grows at this compound face's rates, though it would soon cover the face, so such growth may be false. AlCl3 leaves as fast as its vapour pressure in the model allows at 50 °C in rev-vdW-DF2; 50 to 100 °C in r²SCAN+rVV10; 50 °C in optB88-vdW. That rate is an upper bound, and the pressure can be several powers of ten off, so any etching, onset or end of growth there is unsure. In rev-vdW-DF2 CuCl's dose is over 10,000 times its vapour pressure at 50 °C, so it would probably just condense there. The model doesn't let it, so any growth there may be false. In rev-vdW-DF2 at 50 to 400 °C a dose converts or removes nearly all of the main solid in the one layer within reach, so with a deeper reach it might go on. Near or below the simulated amounts of Cu* and Cl*, DFT's layers rebuild the face or react, so their saturation is unsure, and a real face may go on reacting.", "rev-vdW-DF2": 0.0, "r²SCAN+rVV10": 0.0, "optB88-vdW": 0.0, "RPBE": 0.0}, {"member": "AlH3(N(CH3)3)", "note": "For this halide the functionals may err downhill. rev-vdW-DF2's enthalpy of 1/4 [CuCl]4(g) → Cu(s) + 1/2 Cl2(g) at 25 °C is 0.72 eV, 28% under ωB97M-V's 1.00 (which uses the metal's measured sublimation), and optB88-vdW's is near it. So their growth, above all by the precursor alone, may be false or begin too cold. Any metal from the precursor by itself grows at this compound face's rates, though it would soon cover the face, so such growth may be false. No calculated solid limits how fast AlHCl2 can leave, so that volatility is assumed. AlCl3 leaves as fast as its vapour pressure in the model allows at 50 °C in rev-vdW-DF2; 50 to 100 °C in r²SCAN+rVV10; 50 to 100 °C in optB88-vdW. That rate is an upper bound, and the pressure can be several powers of ten off, so any etching, onset or end of growth there is unsure. In rev-vdW-DF2 CuCl's dose is over 10,000 times its vapour pressure at 50 °C, so it would probably just condense there. The model doesn't let it, so any growth there may be false. In rev-vdW-DF2 at 50 to 400 °C a dose converts or removes nearly all of the main solid in the one layer within reach, so with a deeper reach it might go on. Near or below the simulated amounts of Cu* and Cl*, DFT's layers rebuild the face or react, so their saturation is unsure, and a real face may go on reacting.", "rev-vdW-DF2": 0.0, "r²SCAN+rVV10": 0.0, "optB88-vdW": 0.0, "RPBE": 0.0}, {"member": "AlI3 and then H2", "note": "For this halide the functionals may err downhill. rev-vdW-DF2's enthalpy of 1/4 [CuCl]4(g) → Cu(s) + 1/2 Cl2(g) at 25 °C is 0.72 eV, 28% under ωB97M-V's 1.00 (which uses the metal's measured sublimation), and optB88-vdW's is near it. So their growth, above all by the precursor alone, may be false or begin too cold. Any metal from the precursor by itself grows at this compound face's rates, though it would soon cover the face, so such growth may be false. In rev-vdW-DF2 CuCl's dose is over 10,000 times its vapour pressure at 50 °C, so it would probably just condense there. The model doesn't let it, so any growth there may be false. At 375 to 400 °C in RPBE the cycles don't settle, but swing, and their mean is given. Such swings need the model's uniform layer, and may not be real. Up to 400 °C the film is etched as CuI in only some functionals (400 °C in RPBE), so that may be their error. At 400 °C that gas's vapour pressure is about 1e-4 Pa in rev-vdW-DF2, 1e-7 Pa in r²SCAN+rVV10, 1e-4 Pa in optB88-vdW and 1e2 Pa in RPBE. Near or below the simulated amounts of Cu*, Cl* and I*, DFT's layers rebuild the face or react, so their saturation is unsure, and a real face may go on reacting.", "rev-vdW-DF2": 0.0, "r²SCAN+rVV10": 0.0, "optB88-vdW": 0.0, "RPBE": 0.0}], "agreement": {"margin": 25.0, "all methods but RPBE": {"on_each_member's_sign": {"agree": 0, "disagree": 0, "too_close_to_tell": 10}, "on_each_pair's_order": {"agree": 0, "disagree": 0, "too_close_to_tell": 45}}, "all methods": {"on_each_member's_sign": {"agree": 0, "disagree": 0, "too_close_to_tell": 10}, "on_each_pair's_order": {"agree": 0, "disagree": 0, "too_close_to_tell": 45}}, "r²SCAN+rVV10 against rev-vdW-DF2": {"on_each_member's_sign": {"agree": 0, "disagree": 0, "too_close_to_tell": 10}, "on_each_pair's_order": {"agree": 0, "disagree": 0, "too_close_to_tell": 45}, "mean_difference": 0.0, "mean_absolute_difference_as_percent_of_the_mean_size": null, "mean_absolute_difference_in_changes_between_members_as_percent_of_their_mean_size": null}, "optB88-vdW against rev-vdW-DF2": {"on_each_member's_sign": {"agree": 0, "disagree": 0, "too_close_to_tell": 10}, "on_each_pair's_order": {"agree": 0, "disagree": 0, "too_close_to_tell": 45}, "mean_difference": 0.0, "mean_absolute_difference_as_percent_of_the_mean_size": null, "mean_absolute_difference_in_changes_between_members_as_percent_of_their_mean_size": null}, "RPBE against rev-vdW-DF2": {"on_each_member's_sign": {"agree": 0, "disagree": 0, "too_close_to_tell": 10}, "on_each_pair's_order": {"agree": 0, "disagree": 0, "too_close_to_tell": 45}, "mean_difference": 0.0, "mean_absolute_difference_as_percent_of_the_mean_size": null, "mean_absolute_difference_in_changes_between_members_as_percent_of_their_mean_size": null}}}]}